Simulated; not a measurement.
{"formula": "Y2GeWO8", "space_group": "I-4", "property": "effective masses", "method": {"name": "r²SCAN without spin–orbit coupling or phonons, as the bare bands' conductivity masses, averaged over each edge's carriers at 300 K", "program": "The DFT code and BoltzTraP2 26.3.1", "known_error": "We have no test on bands as narrow as its holes', whose masses depend strongly on the functional, and whose real carriers often hop as small polarons, while in our tests the electrons' masses of 12 semiconductors were 8% off HSE06's."}, "notes": ["A carrier's mass is the harmonic mean over directions.", "The distance to the next band is the least at one k-point, among the states within 0.1 eV of the edge.", "Values are capped at 50 mₑ. A heavier mass is only rough, and the interpolation's noise can make it far too light.", "Coordinates of k are in the reciprocal axes of the conventional cell.", "The remaining notes are on the crystal's structure and ground state.", "In a wide-gap oxide of Ti, V, Nb, Ta, Mo or W, the gap in r²SCAN is typically 0 to 15% below the measured edge of absorption, by our tests."], "values": {"electron_mass_mₑ": 2.8, "electron_masses_by_direction_mₑ": {"in the ab plane": 1.9, "along c": "over 50"}, "electron_density_of_states_mass_mₑ": 5.5, "effective_density_of_conduction_states_at_300_K_per_cm3": 3.2e+20, "conduction_bottom_at": "zone-boundary point k = (0.5, 0.5, 0)", "distance_to_the_next_conduction_band_eV": 0.79, "hole_mass_mₑ": 5.2, "hole_masses_by_direction_mₑ": {"in the ab plane": 4.0, "along c": 14}, "hole_density_of_states_mass_mₑ": 14, "effective_density_of_valence_states_at_300_K_per_cm3": 1.3e+21, "valence_top_at": "near k = (0.08, 0.51, 0.03)", "distance_to_the_next_valence_band_eV": 0.0}, "structure": {"cell": {"a": 5.099, "c": 11.02}, "sites": [["Y", "2a", 0, 0, 0], ["Y", "2c", 0, 0.5, 0.25], ["Ge", "2b", 0, 0, 0.5], ["W", "2d", 0, 0.5, 0.75], ["O", "8g", 0.1576, 0.2408, 0.8326], ["O", "8g", 0.17, 0.7608, 0.4126]], "relaxed_in": "r²SCAN", "starting_structure": "a guess, made by putting other elements into another crystal's structure, and relaxing or resizing it with learned potentials"}, "ground_state": {"method": "r²SCAN", "program": "dft", "energy_above_hull_meV_per_atom": 0, "magnetic_order": "none"}, "notes_on_the_results": {"notes": ["Electrons, whose edge lies at the zone-boundary point k = (0.5, 0.5, 0): 1.87 mₑ in the ab plane and 200 along c, with a harmonic mean of 2.80. Their density-of-states mass, with all bands and valleys, is 5.45 mₑ. At the edge's own wavevector, the next band lies 1.04 eV higher. Among the states within 0.1 eV of the edge, that vertical distance falls to about 0.79 eV."]}, "run_times": {"this_property": ["r²SCAN single point with band energies, 2 runs (12 atoms, 75 k-points): 7 s (bands at 1 k-point) and 18 s (bands at 67 k-points) on 4 vCPUs (AMD EPYC).", "r²SCAN single point with band energies, 4 runs (12 atoms, 75 k-points): from 12 s (bands at 253 k-points) to 20 s (bands at 320 k-points) on 16 vCPUs (AMD EPYC), summing to 61 s.", "BoltzTraP2, band interpolation and Boltzmann transport (12 atoms, 7 bands, 569 irreducible k-points): 17 s on 4 vCPUs (AMD EPYC).", "Together these used 19 vCPU-minutes."]}}